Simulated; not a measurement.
{"series": "A film of wurtzite Al₀.₆₇Sc₀.₃₃N (0001), 8 cation planes thick, at the polar bulk's lattice, between two like electrodes, polarised upwards, with one added N atom in the layer of cation plane 2", "what_changes": "both electrodes", "about": "These values are gathered from the members' own records, and the series may have further members that aren't given here. A pair of members is compared in the methods that have both. The methods disagree on it if two put it in opposite orders, each by more than any stated margin, and it's otherwise too close to tell if one is within that margin. Signs are counted likewise. A percentage is null where the mean size is within the margin. Agreement between methods doesn't show that they're right.", "quantities": [{"quantity": "the energy to make the defect, in eV, against half of N₂", "methods_and_checks": ["Each is a shorted, periodic stack at 0 K, relaxed in r²SCAN+rVV10 in VASP from one domain, with interfaces that the learned potential PET-MAD proposed. The other methods are single points on that structure. The electrodes are strained onto the film, by amounts and in cells that can differ between members. An alloy is one ordered arrangement. A stack with an electrode of pure Fe, Co or Ni has collinear spin, and any other has no spin, even if it's magnetic. A defect can trade electrons with the electrodes, and a charged one is then a sheet of charge, which can cost more than a dilute one would. These energies have no measured values to be checked against. Faces of nearly the same energy can have very different barriers, and the search can miss a lower one. Between HfO₂, Hf₀.₅Zr₀.₅O₂ and ZrO₂ on one electrode, beyond the usual shift between those films, 30% of the barriers differed by over 0.25 eV (14% of their mean), and the worst by 2.5 eV, which can reverse the change on switching. So such a difference may come from the face that was found, and not from the film or electrode."], "members": [{"member": "Pt(111)", "note": "There is one in 55 Å², and the atom is 2.8 Å above the bottom cation plane. Its cell has 55 Å², with an electrode strained by up to 2%.", "r²SCAN+rVV10": 2.71, "PBEsol": 2.46, "LDA": 2.11, "RPBE": 3.03}, {"member": "Ti-ended TiN(111)", "note": "There is one in 55 Å², and the atom is 1.9 Å above the bottom cation plane. Its cell has 55 Å², with an electrode strained by up to 6%.", "r²SCAN+rVV10": 1.51, "PBEsol": 1.45, "LDA": 0.98, "RPBE": 2.34}], "agreement": {"margin": 0.05, "all methods": {"on_each_member's_sign": {"agree": 2, "disagree": 0}, "on_each_pair's_order": {"agree": 1, "disagree": 0}}, "PBEsol against r²SCAN+rVV10": {"on_each_member's_sign": {"agree": 2, "disagree": 0}, "on_each_pair's_order": {"agree": 1, "disagree": 0}, "mean_difference": -0.155, "mean_absolute_difference_as_percent_of_the_mean_size": 7.3, "mean_absolute_difference_in_changes_between_members_as_percent_of_their_mean_size": 15.8}, "LDA against r²SCAN+rVV10": {"on_each_member's_sign": {"agree": 2, "disagree": 0}, "on_each_pair's_order": {"agree": 1, "disagree": 0}, "mean_difference": -0.565, "mean_absolute_difference_as_percent_of_the_mean_size": 26.8, "mean_absolute_difference_in_changes_between_members_as_percent_of_their_mean_size": 5.8}, "RPBE against r²SCAN+rVV10": {"on_each_member's_sign": {"agree": 2, "disagree": 0}, "on_each_pair's_order": {"agree": 1, "disagree": 0}, "mean_difference": 0.575, "mean_absolute_difference_as_percent_of_the_mean_size": 27.3, "mean_absolute_difference_in_changes_between_members_as_percent_of_their_mean_size": 42.5}}}]}